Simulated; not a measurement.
{"series": "Pairs of a vacancy of Cu with a defect on a site of Cu in cuprite Cu2O, at the charge 0", "what_changes": "the partner", "about": "These values are gathered from the members' own records, and the series may have further members that aren't given here. A pair of members is compared in the methods that have both. The methods disagree on it if two put it in opposite orders, each by more than any stated margin, and it's otherwise too close to tell if one is within that margin. Signs are counted likewise. A percentage is null where the mean size is within the margin. Agreement between methods doesn't show that they're right.", "quantities": [{"quantity": "the relaxation volume, in Å³", "methods_and_checks": ["Plane-wave PAW DFT, from supercells' stresses, with each method on its own lattice. Against measurements, and as a share of their mean size, HSE06 missed the volumes of 12 dopants in Si, Ge, GaAs and diamond by 20% on average, the pressure shifts of 16 levels in Si, Ge, GaAs and InP by 19%, and the traceless dipoles of 6 defects in Si and diamond by 26%, with every clear sign right. Most of those levels' shifts are largely the band's own. No other host was checked, and so no oxide or nitride."], "members": [{"member": "Mg on a site of Cu", "HSE06": -18.4, "DD-r²SCAN": -19.1, "r²SCAN": -19.8}, {"member": "Zn on a site of Cu", "HSE06": -17.9, "DD-r²SCAN": -18.9, "r²SCAN": -19.8}, {"member": "a vacancy of Cu", "HSE06": -13.6, "DD-r²SCAN": -18.1, "HSEsol": -16.4}], "agreement": {"margin": 0.7, "all methods": {"on_each_member's_sign": {"agree": 3, "disagree": 0}, "on_each_pair's_order": {"agree": 2, "disagree": 0, "too_close_to_tell": 1}}, "DD-r²SCAN against HSE06": {"on_each_member's_sign": {"agree": 3, "disagree": 0}, "on_each_pair's_order": {"agree": 2, "disagree": 0, "too_close_to_tell": 1}, "mean_difference": -2.07, "mean_absolute_difference_as_percent_of_the_mean_size": 12.4, "mean_absolute_difference_in_changes_between_members_as_percent_of_their_mean_size": 79.2}, "r²SCAN against HSE06": {"on_each_member's_sign": {"agree": 2, "disagree": 0}, "on_each_pair's_order": {"agree": 0, "disagree": 0, "too_close_to_tell": 1}, "mean_difference": -1.65, "mean_absolute_difference_as_percent_of_the_mean_size": 9.1, "mean_absolute_difference_in_changes_between_members_as_percent_of_their_mean_size": null}}}]}